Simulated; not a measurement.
{"series": "Mn in place of W at the dislocations of W", "what_changes": "the dislocation", "about": "These values are gathered from the members' own records, and the series may have further members that aren't given here. A pair of members is compared in the methods that have both. The methods disagree on it if two put it in opposite orders, each by more than any stated margin, and it's otherwise too close to tell if one is within that margin. Signs are counted likewise. A percentage is null where the mean size is within the margin. Agreement between methods doesn't show that they're right.", "quantities": [{"quantity": "the binding energy at the best place found, in eV (positive for attraction)", "methods_and_checks": ["Plane-wave PAW DFT, on periodic arrays of dislocations 1 to 4 nm apart. PBEsol relaxed the structures, or RPBE those of Fe, Co and Ni, and the other methods are single points. This kind of calculation narrowly missed its check against measurements. r²SCAN gave 9 of 13 bindings within a factor of 1.5 (median error 18%), while H in Al, N in Fe, O in Ta and Ag in Al were 36 to 70% too weak. Differences between like cases had 13 of 16 signs right, but a median error of 53%, where 50% was allowed. That covers only the hosts Al, Fe, Ni, Cu, Ag, Ta and W."], "members": [{"member": "1/2⟨111⟩ 71° mixed dislocation", "note": "Its record lists doubts.", "PBEsol": 1.33, "r²SCAN": 0.86, "RPBE": 1.06}, {"member": "1/2⟨111⟩ edge dislocation", "note": "Its record lists doubts.", "PBEsol": 1.37, "r²SCAN": 1.0, "RPBE": 1.12}, {"member": "1/2⟨111⟩ screw dislocation", "PBEsol": 0.51, "r²SCAN": 0.49, "RPBE": 0.46}, {"member": "⟨100⟩ edge dislocation", "note": "Its record lists doubts.", "PBEsol": 2.02, "r²SCAN": 1.46, "RPBE": 1.7}], "agreement": {"margin": 0.03, "all methods": {"on_each_member's_sign": {"agree": 4, "disagree": 0}, "on_each_pair's_order": {"agree": 6, "disagree": 0}}, "r²SCAN against PBEsol": {"on_each_member's_sign": {"agree": 4, "disagree": 0}, "on_each_pair's_order": {"agree": 6, "disagree": 0}, "mean_difference": -0.355, "mean_absolute_difference_as_percent_of_the_mean_size": 27.2, "mean_absolute_difference_in_changes_between_members_as_percent_of_their_mean_size": 37.6}, "RPBE against PBEsol": {"on_each_member's_sign": {"agree": 4, "disagree": 0}, "on_each_pair's_order": {"agree": 6, "disagree": 0}, "mean_difference": -0.223, "mean_absolute_difference_as_percent_of_the_mean_size": 17.0, "mean_absolute_difference_in_changes_between_members_as_percent_of_their_mean_size": 18.2}}}]}